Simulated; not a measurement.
{"formula": "Na3Ga(SO4)3", "space_group": "R-3", "property": "effective masses", "method": {"name": "r²SCAN without spin–orbit coupling or phonons, as the bare bands' conductivity masses, averaged over each edge's carriers at 300 K", "program": "The DFT code and BoltzTraP2 26.3.1", "known_error": "We have no test on bands as narrow as its holes', whose masses depend strongly on the functional, and whose real carriers often hop as small polarons, while in our tests the electrons' masses of 12 semiconductors were 8% off HSE06's."}, "notes": ["A carrier's mass is the harmonic mean over directions.", "The distance to the next band is the least at one k-point, among the states within 0.1 eV of the edge.", "Coordinates of k are in the reciprocal axes of the conventional cell.", "The remaining notes are on the crystal's structure and ground state.", "The gap in r²SCAN is typically 20 to 30% too narrow, by our tests."], "structure": {"cell": {"a": 13.329, "c": 9.012}, "sites": [["Na", "18f", 0.0262, 0.4414, 0.3235], ["Ga", "3a", 0, 0, 0], ["Ga", "3b", 0, 0, 0.5], ["S", "18f", 0.0216, 0.1839, 0.2416], ["O", "18f", 0.019, 0.8856, 0.6166], ["O", "18f", 0.0301, 0.7416, 0.7584], ["O", "18f", 0.0359, 0.8986, 0.8846], ["O", "18f", 0.0889, 0.5688, 0.8944]], "relaxed_in": "r²SCAN", "starting_structure": "a guess, made by putting other elements into another crystal's structure, and relaxing or resizing it with learned potentials"}, "values": {"electron_mass_mₑ": 0.68, "electron_masses_by_direction_mₑ": {"in the ab plane": 0.8, "along c": 0.52}, "electron_density_of_states_mass_mₑ": 0.67, "effective_density_of_conduction_states_at_300_K_per_cm3": 1.4e+19, "conduction_bottom_at": "Γ", "distance_to_the_next_conduction_band_eV": 1.43, "hole_mass_mₑ": 19, "hole_masses_by_direction_mₑ": {"in the ab plane": 15, "along c": 39}, "hole_density_of_states_mass_mₑ": 20, "effective_density_of_valence_states_at_300_K_per_cm3": 2.3e+21, "valence_top_at": "zone-boundary point k = (0, 1, 0.5)", "distance_to_the_next_valence_band_eV": 0.0}, "ground_state": {"method": "r²SCAN", "program": "dft", "energy_above_hull_meV_per_atom": 0, "magnetic_order": "none"}, "notes_on_the_results": {"notes": ["Two bands meet at the valence top, to within 5 meV."]}, "run_times": {"this_property": ["r²SCAN single point with band energies, 5 runs (38 atoms, 3×3×3 k-mesh): from 17 s (bands at 23 k-points) to 89 s (bands at 142 k-points) on 16 vCPUs (Intel Xeon), summing to 4.4 min.", "BoltzTraP2, band interpolation and Boltzmann transport (38 atoms, 12 bands, 301 irreducible k-points): 5 s on 4 vCPUs (Intel Xeon).", "Together these used 70 vCPU-minutes."]}}